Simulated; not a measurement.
{"formula": "RaZrSi3O9", "space_group": "P-6c2", "property": "Bader charges", "method": {"name": "r²SCAN, with Bader's analysis of the density", "program": "our DFT code", "known_error": "In our tests on over 100 crystals, our DFT code's and VASP's mean charges of an element differed by 0.01 e in the median, and by about 0.3 e at most, in perchlorates, where our DFT code's match a calculation with all the electrons."}, "notes": ["Sites are numbered by element in the order of the structure's list, and are given only where an element's atoms differ by 0.05 e or more.", "A Bader charge is not an oxidation state: in a salt it's usually smaller, and in an alloy it also counts how the atoms share the space.", "Our own script averages the atoms' charges, and gives any maximum of the density on a bond between two like atoms of a non-metal or metalloid to those atoms.", "The values leave out spin–orbit coupling.", "The remaining notes are on the crystal's structure and ground state.", "Nearly all the compounds of Ra from which the hull is built are copies of like elements' compounds, so a missing competing phase is likelier than usual.", "The gap in r²SCAN is typically 20 to 30% too narrow, by our tests."], "structure": {"cell": {"a": 6.856, "c": 10.067}, "sites": [["Ra", "2a", 0, 0, 0], ["Zr", "2c", "1/3", "2/3", 0], ["Si", "6k", 0.4489, 0.0544, 0.25], ["O", "6k", 0.422, 0.2802, 0.25], ["O", "12l", 0.0852, 0.4131, 0.1175]], "relaxed_in": "r²SCAN", "starting_structure": "a guess, made by putting other elements into another crystal's structure, with its cell estimated from like compounds, by learned potentials and a fit to DFT's volumes"}, "values": {"mean_charges_e": {"Ra": 1.74, "Zr": 2.78, "Si": 3.33, "O": -1.61}, "charges_of_unlike_sites_e": {"O1": -1.7, "O2": -1.57}, "mean_basin_volumes_Å3": {"Ra": 30.4, "Zr": 9.9, "Si": 2.8, "O": 16.9}}, "ground_state": {"method": "r²SCAN", "program": "our DFT code", "energy_above_hull_meV_per_atom": 0, "magnetic_order": "none"}, "run_times": {"this_property": ["Our DFT code, r²SCAN single point with Bader charges (28 atoms, 144 k-points): 83 s on 4 vCPUs (Intel Xeon)."]}}